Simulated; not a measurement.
{"formula": "Cs6PdSb2", "space_group": "R-3m", "property": "Bader charges", "method": {"name": "r²SCAN+rVV10, with Bader's analysis of the density", "program": "our DFT code", "known_error": "In our tests on over 100 crystals, our DFT code's and VASP's mean charges of an element differed by 0.01 e in the median, and by about 0.3 e at most, in perchlorates, where our DFT code's match a calculation with all the electrons."}, "notes": ["Sites are numbered by element in the order of the structure's list, and are given only where an element's atoms differ by 0.05 e or more.", "A Bader charge is not an oxidation state: in a salt it's usually smaller, and in an alloy it also counts how the atoms share the space.", "Our own script averages the atoms' charges, and gives any maximum of the density on a bond between two like atoms of a non-metal or metalloid to those atoms.", "Electrons between the atoms, as in an electride, count as an atom's unless the density has a maximum there.", "The values leave out spin–orbit coupling."], "caution": "The crystal's structure or ground state is in some doubt; see the notes after the results.", "structure": {"cell": {"a": 6.4, "c": 33.614}, "sites": [["Cs", "6c", 0, 0, 0.1939], ["Cs", "6c", 0, 0, 0.3079], ["Cs", "6c", 0, 0, 0.4216], ["Pd", "3a", 0, 0, 0], ["Sb", "6c", 0, 0, 0.0801]], "relaxed_in": "r²SCAN+rVV10", "starting_structure": "a guess, made by putting other elements into a known structure and scaling its cell"}, "values": {"mean_charges_e": {"Cs": 0.63, "Pd": -0.8, "Sb": -1.48}, "charges_of_unlike_sites_e": {"Cs1": 0.6, "Cs2": 0.67, "Cs3": 0.61}, "mean_basin_volumes_Å3": {"Cs": 41.7, "Pd": 35.2, "Sb": 56.1}}, "ground_state": {"method": "r²SCAN+rVV10", "program": "our DFT code", "energy_above_hull_meV_per_atom": 55, "magnetic_order": "none"}, "notes_on_the_results": {"notes": ["The remaining notes are on the crystal's structure and ground state.", "The ground state's bands, in r²SCAN+rVV10, touch or overlap only slightly, and that functional can close a real gap."]}, "run_times": {"this_property": ["Our DFT code, r²SCAN+rVV10 single point with Bader charges (9 atoms, 256 k-points): 17 s on 16 vCPUs (Intel Xeon)."]}}